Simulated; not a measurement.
{"material": "C2/m Ni₃Sn₄(001) on C2/m Gd₃BiO₃(100)", "family": "metals on semiconductors and insulators", "design": {"substrate": "Gd3BiO3", "film": "Ni3Sn4", "fit": 1}, "method": "One abrupt interface between two stoichiometric slabs in vacuum, at 0 K, with the film strained to the substrate. Indices are on the axes of each space group's standard setting. Each crystal was relaxed beforehand in r²SCAN+rVV10 in VASP. The learned potential PET-MAD ranked its faces and endings, and with D3 chose the arrangement, and but for magnetic metals and some other magnets set the film's thinning and inner displacements and each slab's far face, which DFT holds as they are. r²SCAN+rVV10 in our DFT code (PAW, 480 eV, dipole correction) relaxed up to 6 Å on each side of the interface, and the same atoms of each slab alone, for up to three pairs of endings. The values are those of the pair with the highest work of separation less the cost of its two cuts, which is the potential's less what the bare slabs gain in DFT. Band edges are those of the unstrained bulk crystals in HSE06, plus any spin–orbit shift from r²SCAN in VASP, lined up by the atoms' potentials in each slab's middle, and followed to the interface along any field there.", "check_against_measurements": {"summary": "The barriers were compared with published measurements on 249 pairs, whatever face was measured and with a pair's two barriers related by its measured gap, and were 0.45 eV off for electrons and 0.53 for holes (root mean square), with the largest misses on wide gaps. Their differences between two substrates under one metal beat predicting none, though for electrons only narrowly without the gaps of over 5 eV, but those between two metals on one substrate didn't: they were 0.44 eV off against 0.38, though 70% of those measured at 0.2 eV or more had the right sign. The works were compared with those of 62 pairs, mostly from liquid drops on ceramics or glass and then raised by 28% (the median by which the solid metals' calculated surface energies exceed their liquids' measured surface tensions), and were 0.76 J/m² too high on average, most of all on nitrides, SiC and diamond, and their differences were worse than predicting none (1.04 against 0.54 J/m²). The dipole is unchecked. Where two metals' barriers were calculated to differ by 0.65 eV or more, the measured difference was typically a third of that, so a ranking of metals is the calculation's, and may not hold in real contacts. The 25 electron barriers that were calculated at 0.6 eV or less, with 1.5 eV or more for holes, were 0.5 eV too low on average. About a fifth of the library was added after this comparison: most of its magnets, ordered alloys and semimetals, every crystal of over 24 atoms, and those with Pr, Nd or a noble gas. Eleven electron barriers with those metals, seven of them Cr's, were then 0.77 eV off, or 0.43 without Cr on BN, which was 2.2 eV too low. Three more were stopped unfinished.", "properties": {"electron barrier": {"bar": "missed, with an error in a change of substrate of 0.63 eV, against a bar of 0.40 and 1.31 for predicting no change", "least_change_taken_as_resolved": "0.65 eV"}, "hole barrier": {"bar": "missed, with an error in a change of substrate of 0.80 eV, against a bar of 0.40 and 1.71 for predicting no change", "least_change_taken_as_resolved": "0.8 eV"}}, "failed": {"a barrier's change between two metals on one substrate": "an error of 0.44 eV, against a bar of 0.40 and 0.38 for predicting no change", "work of separation": "an error in a change of 1.04 J/m², against a bar of 0.45 and 0.54 for predicting no change"}}, "known_limit": "Against measurements of liquid metals on crystals with a gap, this method's works of separation did worse than predicting no change. They are those of ideal, clean faces, and can be many times the measured ones, above all on diamond, SiC and nitrides. Where our DFT code holds a lanthanide's 4f shell in the core, it uses pslibrary's PAW files with an added f projector. That projector was set by agreement with VASP, so a repeat in VASP isn't wholly independent.", "warnings": ["Spin–orbit coupling may close or invert Gd₃BiO₃'s gap, which these edges don't allow for, so they may be out by a few tenths of an eV.", "The 4f electrons of Gd are held in the core, as for a trivalent atom, by pslibrary's PAW files with an added f projector that was set by agreement with VASP.", "Nothing tests how far the two crystals would react in time, or whether this interface could be grown. Other faces, endings or oxygen contents can give very different values."], "caution": "Some of these results are doubtful; see the notes after them.", "substrate": {"formula": "Gd3BiO3", "space_group": "C2/m", "lattice_lengths_A": [13.196, 3.935, 11.794], "face": "(100)", "cells_in_the_ending": 1, "outer_planes_before_relaxing": "O, Gd₂Bi at 0.7 Å, GdO at 1.1 Å, O at 1.5 Å", "on_the_relaxed_bare_face": "each element's outermost atom lies at a depth of 0.0 Å for O, 0.4 Å for Bi and 0.7 Å for Gd", "hse06_gap_eV": 0.62, "r2scan_rvv10_gap_without_spin_orbit_coupling_eV": 0.48, "spin_orbit_coupling_included": true, "bare_ionisation_energy_eV": 2.56, "bare_electron_affinity_eV": 1.94}, "film": {"formula": "Ni3Sn4", "space_group": "C2/m", "lattice_lengths_A": [12.135, 4.041, 5.201], "face": "(001)", "cells_in_the_ending": 1, "outer_planes_before_relaxing": "NiSn, Sn at 0.7 Å, Ni at 1.7 Å, Sn at 2.6 Å", "on_the_relaxed_bare_face": "each element's outermost atom lies at a depth of 0.0 Å for Sn and 0.2 Å for Ni", "note": "The lattice lengths are the unstrained crystal's, and the bare levels the strained film's.", "bare_work_function_eV": 4.46}, "fit": "2 cells of Ni₃Sn₄(001) on 1 of Gd₃BiO₃(100), with [010] along [010], in 46.4 Å² and 98 atoms; the film is strained by −2.6% and −2.8% in the plane and +2.8% along its normal", "values": {"electron_barrier_eV": 0.93, "hole_barrier_eV": -0.31, "work_of_separation_J_per_m2": 1.47, "shortest_distance_across_A": 1.99, "interface_dipole_eV": 1.58}, "standard_errors": {"electron_barrier_eV": 0.31, "hole_barrier_eV": 0.31, "interface_dipole_eV": 0.31}, "definitions": {"electron_barrier_eV": "The substrate's conduction edge less the Fermi level.", "hole_barrier_eV": "The Fermi level less the substrate's valence edge.", "work_of_separation_J_per_m2": "The energy to part the interface into two relaxed slabs, with the film still strained.", "shortest_distance_across_A": "The shortest distance between an atom of the substrate and one of the film.", "interface_dipole_eV": "How far joining raises the film's levels against the substrate's, from where a common vacuum level puts them.", "standard_errors": "Rough allowances for tied endings, a field in a slab, charge in r²SCAN's bands or a semimetal's gap on the k-mesh. They aren't statistical, and leave out the method's own error."}, "search": ["the learned potential PET-MAD, with D3's dispersion, relaxed 32 placings, and has a work of separation of 1.49 J/m² for this one", "Gd₃BiO₃ ends, before relaxing and in one cell of its face, in O, Gd₂Bi at 0.7 Å, GdO at 1.1 Å, O at 1.5 Å", "Ni₃Sn₄ ends, before relaxing and in one cell of its face, in NiSn, Sn at 0.7 Å, Ni at 1.7 Å, Sn at 2.6 Å", "the potential has no spin, and was given Y in place of Gd"], "other_endings": [], "bonding": "shortest distance across 1.99 Å (Ni–O, the film's atom first); contacts within 1.17 times their covalent radii and 0.7 Å of both atoms' shortest: Ni–O 2.2 per nm² at 1.99 Å, Ni–Bi 2.2 per nm² at 2.66 Å, Sn–Gd 10.8 per nm² at 3.16–3.70 Å, Sn–Bi 4.3 per nm² at 3.26–3.27 Å", "structure": {"cell_A": [[3.935, 0.0, 0.0], [0.0, 11.794, 0.0], [0.0, 0.0, 50.4]], "symbols": "O Bi Gd Gd Gd O O O O Gd Gd Gd Bi O O Bi Gd Gd Gd O O O O Gd Gd Gd Bi O O Bi Gd Gd Gd O O O O Gd Gd Gd Bi O O Bi Gd Gd Gd O O O O Gd Gd Gd Bi O Ni Sn Sn Ni Sn Sn Ni Ni Sn Sn Ni Sn Sn Ni Ni Sn Sn Ni Sn Sn Ni Ni Sn Sn Ni Sn Sn Ni Ni Sn Sn Ni Sn Sn Ni Ni Sn Sn Ni Sn Sn Ni", "substrate_atoms": 56, "positions_from_the_learned_potential_A": [[3.93, 2.96, 6.8], [1.96, 8.06, 7.01], [3.93, 5.14, 7.42], [3.93, 10.63, 7.48], [1.97, 2.32, 7.61], [1.96, 11.75, 7.76], [1.97, 4.48, 8.13], [3.93, 5.83, 9.52], [3.93, 10.35, 9.68], [3.93, 7.99, 9.83], [1.96, 11.49, 10.17], [1.97, 5.07, 10.31], [0.0, 2.2, 10.29], [1.97, 7.56, 10.9], [1.97, 11.38, 12.36], [3.93, 4.95, 13.02], [1.97, 2.1, 13.04], [1.97, 7.51, 13.13], [0.0, 10.92, 13.4], [3.93, 8.6, 13.49], [0.0, 1.31, 13.83], [1.97, 2.69, 15.23], [1.97, 7.19, 15.57], [1.97, 4.87, 15.66], [3.93, 8.28, 15.93], [3.93, 1.89, 16.02], [1.97, 10.84, 16.04], [0.0, 4.41, 16.7], [3.93, 8.22, 18.16], [1.97, 1.79, 18.82], [0.0, 10.74, 18.83], [0.0, 4.35, 18.92], [1.97, 7.76, 19.2], [1.97, 5.45, 19.29], [1.97, 9.94, 19.62], [3.93, 11.33, 21.03], [0.0, 4.03, 21.36], [0.0, 1.71, 21.45], [1.97, 5.12, 21.72], [1.97, 10.53, 21.82], [0.0, 7.68, 21.83], [1.97, 1.25, 22.49], [1.97, 5.02, 23.94], [3.93, 10.39, 24.54], [1.96, 7.53, 24.65], [1.97, 1.2, 24.73], [0.0, 4.58, 24.96], [0.0, 2.3, 25.13], [3.93, 6.73, 25.39], [1.96, 8.13, 26.79], [1.98, 0.89, 26.97], [1.96, 10.34, 27.3], [0.0, 1.92, 27.55], [3.93, 7.47, 27.57], [1.97, 4.55, 27.63], [3.93, 9.67, 28.03], [1.92, 5.02, 43.45], [3.89, 3.39, 43.6], [1.92, 0.7, 43.09], [1.92, 2.93, 41.97], [1.92, 5.25, 40.97], [3.89, 2.54, 40.41], [1.92, 0.87, 40.25], [3.89, 0.53, 38.58], [3.89, 4.72, 38.46], [1.92, 2.02, 37.81], [1.93, 4.28, 36.85], [3.89, 0.64, 35.88], [3.89, 3.84, 35.23], [1.93, 2.13, 35.11], [3.89, 1.84, 33.44], [1.92, 0.13, 33.36], [1.92, 3.34, 32.67], [1.93, 5.63, 31.75], [3.89, 1.98, 30.76], [3.89, 5.23, 30.13], [1.92, 3.47, 30.06], [3.89, 10.91, 43.45], [1.92, 9.29, 43.6], [3.89, 6.59, 43.09], [3.89, 8.83, 41.97], [3.89, 11.14, 40.97], [1.92, 8.44, 40.41], [3.89, 6.76, 40.25], [1.92, 6.43, 38.58], [1.93, 10.62, 38.46], [3.89, 7.91, 37.81], [3.89, 10.17, 36.85], [1.93, 6.54, 35.88], [1.93, 9.74, 35.23], [3.89, 8.03, 35.11], [1.93, 7.74, 33.39], [3.89, 6.04, 33.31], [3.89, 9.2, 32.6], [3.89, 11.52, 31.84], [1.93, 7.87, 30.61], [1.92, 11.29, 30.28], [3.89, 9.51, 30.02]], "relaxed_positions_A": [[3.93, 2.96, 6.8], [1.96, 8.06, 7.01], [3.93, 5.14, 7.42], [3.93, 10.63, 7.48], [1.97, 2.32, 7.61], [1.96, 11.75, 7.76], [1.97, 4.48, 8.13], [3.93, 5.83, 9.52], [3.93, 10.35, 9.68], [3.93, 7.99, 9.83], [1.96, 11.49, 10.17], [1.97, 5.07, 10.31], [0.0, 2.2, 10.29], [1.97, 7.56, 10.9], [1.97, 11.38, 12.36], [3.93, 4.95, 13.02], [1.97, 2.1, 13.04], [1.97, 7.51, 13.13], [0.0, 10.92, 13.4], [3.93, 8.6, 13.49], [0.0, 1.31, 13.83], [1.97, 2.69, 15.23], [1.97, 7.19, 15.57], [1.97, 4.87, 15.66], [3.93, 8.28, 15.93], [3.93, 1.89, 16.02], [1.97, 10.84, 16.04], [0.0, 4.41, 16.7], [3.93, 8.22, 18.16], [1.97, 1.79, 18.82], [0.0, 10.74, 18.83], [0.0, 4.35, 18.92], [1.97, 7.76, 19.2], [1.97, 5.45, 19.29], [1.97, 9.94, 19.62], [3.93, 11.33, 21.03], [0.0, 4.03, 21.36], [0.0, 1.71, 21.45], [1.97, 5.12, 21.72], [1.97, 10.53, 21.82], [0.0, 7.68, 21.83], [1.97, 1.25, 22.49], [1.96, 5.01, 23.96], [3.93, 10.41, 24.6], [1.96, 7.6, 24.64], [1.96, 1.17, 24.75], [-0.0, 4.59, 24.98], [-0.0, 2.28, 25.2], [3.93, 6.75, 25.43], [1.96, 8.15, 26.82], [1.96, 0.91, 27.04], [1.96, 10.36, 27.32], [-0.0, 1.94, 27.57], [3.93, 7.47, 27.62], [1.95, 4.58, 27.68], [3.93, 9.68, 28.12], [1.94, 5.06, 43.53], [3.91, 3.44, 43.68], [1.94, 0.74, 43.17], [1.94, 2.97, 42.06], [1.94, 5.29, 41.05], [3.91, 2.59, 40.49], [1.94, 0.91, 40.33], [3.91, 0.58, 38.66], [3.91, 4.76, 38.54], [1.94, 2.06, 37.89], [1.94, 4.32, 36.93], [3.91, 0.69, 35.96], [3.91, 3.88, 35.31], [1.94, 2.17, 35.19], [3.91, 1.85, 33.5], [1.94, 0.16, 33.44], [1.95, 3.35, 32.75], [1.95, 5.64, 31.84], [3.91, 2.01, 30.82], [3.92, 5.29, 30.19], [1.95, 3.53, 30.13], [3.91, 10.96, 43.53], [1.94, 9.33, 43.68], [3.91, 6.64, 43.17], [3.91, 8.87, 42.06], [3.91, 11.19, 41.05], [1.94, 8.48, 40.49], [3.91, 6.81, 40.33], [1.94, 6.47, 38.66], [1.94, 10.66, 38.54], [3.91, 7.96, 37.89], [3.91, 10.22, 36.93], [1.94, 6.58, 35.96], [1.94, 9.78, 35.31], [3.91, 8.07, 35.19], [1.95, 7.73, 33.47], [3.91, 6.06, 33.38], [3.91, 9.2, 32.69], [3.91, 11.53, 31.9], [1.95, 7.9, 30.71], [1.94, 11.31, 30.34], [3.91, 9.56, 30.11]], "largest_force_eV_per_A": 0.013}, "notes_on_the_results": {"warnings": ["Alone, the slab of Gd₃BiO₃ has states deep in its gap, as a face that isn't fully reconstructed does. Its bare levels, the dipole and the work may therefore be far from a real surface's, and so may the line-up where the crystals hardly bond.", "The Fermi level has reached r²SCAN's own valence band, whose carriers hold it back, so the barriers are less sure. The edges are read just behind the relaxed atoms.", "A negative barrier's size isn't reliable, since the edges were corrected after the charge had settled, and the k-mesh misses the band's extremum. It means that there is little or no barrier, and that the other is about the gap."]}, "run_times": ["structure search with the learned potential PET-MAD and D3 (98 atoms): 176 s on 16 vCPUs (AMD EPYC).", "r²SCAN+rVV10 potentials and edges of a bulk crystal in our DFT code (14 atoms): 13 s on 16 vCPUs (Intel Xeon).", "HSE06 band edges of a bulk crystal in our DFT code (14 atoms): 165 s on 16 vCPUs (Intel Xeon).", "r²SCAN+rVV10 relaxation of a slab in our DFT code, 3 runs (56 to 98 atoms): 320 to 4,006 s each on 16 vCPUs (Intel Xeon).", "r²SCAN+rVV10 single point of a slab in our DFT code, 2 runs (56 to 98 atoms): 358 to 5,835 s each on 16 vCPUs (Intel Xeon).", "r²SCAN+rVV10 relaxation of a slab in our DFT code (42 atoms): 62 s on 16 vCPUs (Intel Xeon).", "r²SCAN+rVV10 single point of a slab in our DFT code (42 atoms): 80 s on 16 vCPUs (Intel Xeon)."]}